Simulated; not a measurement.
{"material": "R-3m Ba₂NF(0001) on Cmce BaB₂Se₆(001)", "family": "junctions of semiconductors and insulators", "design": {"substrate": "BaB2Se6", "film": "Ba2NF", "fit": 1}, "method": "One abrupt interface between two stoichiometric slabs in vacuum, at 0 K, with the film strained to the substrate. Indices are on the axes of each space group's standard setting. Each crystal was relaxed beforehand in r²SCAN+rVV10 in VASP. The learned potential PET-MAD ranked its faces and endings, and with D3 chose the arrangement, and but for magnetic metals and some other magnets set the film's thinning and inner displacements and each slab's far face, which DFT holds as they are. r²SCAN+rVV10 in our DFT code (PAW, 480 eV, dipole correction) relaxed up to 6 Å on each side of the interface, and the same atoms of each slab alone, for up to three pairs of endings. The values are those of the pair with the highest work of separation less the cost of its two cuts, which is the potential's less what the bare slabs gain in DFT. Band edges are those of the unstrained bulk crystals in HSE06, plus any spin–orbit shift from r²SCAN in VASP, lined up by the atoms' potentials in each slab's middle, and followed to the interface along any field there.", "check_against_measurements": {"summary": "The valence offsets were compared with published measurements on 103 pairs, whatever face was measured, and the conduction offsets on 40, many of them derived from measured gaps. They were 0.91 and 0.93 eV off (root mean square). Half of the valence offsets were within 0.38 eV, but 19 missed by over 1 eV, and the worst by 3.9 eV. Sorted afterwards, those with a face that is said to be made neutral by a partly filled plane, or with a warning of a field, did no better than predicting no change, and those with a gap of over 6 eV were about 1.2 eV off. The work and the dipole are unchecked. About a fifth of the library was added after this comparison: most of its magnets, ordered alloys and semimetals, every crystal of over 24 atoms, and those with Pr, Nd or a noble gas.", "properties": {"valence offset": {"bar": "missed, with a mean error in a change of 0.92 eV, against a bar of 0.35 and 1.76 for predicting no change", "least_change_taken_as_resolved": "0.95 eV"}, "conduction offset": {"bar": "missed, with a mean error in a change of 0.70 eV, against a bar of 0.35 and 1.42 for predicting no change", "least_change_taken_as_resolved": "0.95 eV"}}}, "known_limit": "Our DFT code often warns that a k-mesh, which is shifted off Γ, lacks the crystal's symmetry. For 107 bulk crystals with that warning, the HSE06 gaps were within 0.1 eV of VASP's. Its effect on the slabs is untested.", "warnings": ["Nothing tests how far the two crystals would react in time, or whether this interface could be grown. Other faces, endings or oxygen contents can give very different values."], "caution": "Some of these results are doubtful; see the notes after them.", "substrate": {"formula": "BaB2Se6", "space_group": "Cmce", "lattice_lengths_A": [11.283, 7.697, 10.299], "face": "(001)", "cells_in_the_ending": 1, "outer_planes_before_relaxing": "Se, Se₂ at 0.5 Å, BaB₂ at 1.4 Å, Se₂ at 2.4 Å", "on_the_relaxed_bare_face": "each element's outermost atom lies at a depth of 0.0 Å for Se, 1.4 Å for B and 1.7 Å for Ba", "hse06_gap_eV": 2.59, "r2scan_rvv10_gap_without_spin_orbit_coupling_eV": 1.95, "spin_orbit_coupling_included": true, "bare_ionisation_energy_eV": 6.03, "bare_electron_affinity_eV": 3.44}, "film": {"formula": "Ba2NF", "space_group": "R-3m", "lattice_lengths_A": [3.977, 3.977, 19.709], "face": "(0001)", "cells_in_the_ending": 2, "outer_planes_before_relaxing": "F, Ba₂ at 1.8 Å", "on_the_relaxed_bare_face": "each element's outermost atom lies at a depth of 0.0 Å for F, 1.3 Å for Ba and 2.8 Å for N", "note": "The lattice lengths are the unstrained crystal's, and the bare levels the strained film's.", "hse06_gap_eV": 1.84, "r2scan_rvv10_gap_without_spin_orbit_coupling_eV": 1.1, "spin_orbit_coupling_included": true, "bare_ionisation_energy_eV": 3.66, "bare_electron_affinity_eV": 1.82}, "fit": "10 cells of Ba₂NF(0001) on 3 of BaB₂Se₆(001), with [1-100] along [1-10], in 130.3 Å² and 268 atoms; the film is strained by −0.2% and −4.7% in the plane and +2.2% along its normal", "values": {"valence_offset_eV": 1.35, "conduction_offset_eV": 0.6, "work_of_separation_J_per_m2": 0.59, "shortest_distance_across_A": 2.52, "interface_dipole_eV": -1.02, "alignment": "staggered (type II), with the lower conduction edge in BaB₂Se₆ and the higher valence edge in Ba₂NF"}, "standard_errors": {}, "definitions": {"valence_offset_eV": "The film's valence edge less the substrate's.", "conduction_offset_eV": "The film's conduction edge less the substrate's.", "work_of_separation_J_per_m2": "The energy to part the interface into two relaxed slabs, with the film still strained.", "shortest_distance_across_A": "The shortest distance between an atom of the substrate and one of the film.", "interface_dipole_eV": "How far joining raises the film's levels against the substrate's, from where a common vacuum level puts them."}, "search": ["the learned potential PET-MAD, with D3's dispersion, relaxed 32 placings, and has a work of separation of 0.64 J/m² for this one", "BaB₂Se₆ ends, before relaxing and in one cell of its face, in Se, Se₂ at 0.5 Å, BaB₂ at 1.4 Å, Se₂ at 2.4 Å", "Ba₂NF(0001) is made neutral by a partly filled outer plane, and ends, before relaxing and in 2 cells of its face, in F, Ba₂ at 1.8 Å"], "other_endings": [], "bonding": "shortest distance across 2.52 Å (F–Ba, the film's atom first); contacts within 1.17 times their covalent radii and 0.7 Å of both atoms' shortest: F–Ba 2.3 per nm² at 2.52–2.58 Å, Ba–Se 6.1 per nm² at 3.31–3.92 Å", "structure": {"cell_A": [[6.829, 0.0, 0.0], [0.646, 19.076, 0.0], [0.0, 0.0, 60.48]], "symbols": "Se Se Se Ba B B Se Se Se Se Se Se Ba B B Se Se Se Se Se Se Ba B B Se Se Se Se Se Se Ba B B Se Se Se Se Se Se Ba B B Se Se Se Se Se Se Ba B B Se Se Se Se Se Se Ba B B Se Se Se Se Se Se Ba B B Se Se Se Se Se Se Ba B B Se Se Se Se Se Se Ba B B Se Se Se Se Se Se Ba B B Se Se Se Se Se Se Ba B B Se Se Se F Ba Ba N N Ba Ba F F Ba Ba N N Ba Ba F F Ba Ba N N Ba Ba F F Ba Ba N N Ba Ba F F Ba Ba N N Ba Ba F F Ba Ba N N Ba Ba F F Ba Ba N N Ba Ba F F Ba Ba N N Ba Ba F F Ba Ba N N Ba Ba F F Ba Ba N N Ba Ba F F Ba Ba N N Ba Ba F F Ba Ba N N Ba Ba F F Ba Ba N N Ba Ba F F Ba Ba N N Ba Ba F F Ba Ba N N Ba Ba F F Ba Ba N N Ba Ba F F Ba Ba N N Ba Ba F F Ba Ba N N Ba Ba F F Ba Ba N N Ba Ba F F Ba Ba N N Ba Ba F", "substrate_atoms": 108, "positions_from_the_learned_potential_A": [[4.14, 3.94, 7.26], [3.72, 0.76, 7.63], [0.42, 3.17, 7.62], [6.81, 0.02, 9.0], [5.67, 3.95, 8.63], [3.57, 2.52, 8.63], [5.94, 5.74, 9.56], [1.8, 2.91, 9.55], [4.98, 2.71, 10.16], [2.93, 5.71, 12.39], [1.15, 2.51, 12.86], [6.57, 6.2, 12.86], [4.66, 3.18, 13.83], [1.43, 5.64, 13.83], [1.06, 0.72, 13.83], [1.34, 3.85, 14.8], [2.75, 0.15, 14.8], [6.39, 0.64, 15.27], [4.22, 3.82, 17.54], [3.51, 0.67, 18.0], [0.58, 3.33, 18.0], [0.0, 0.0, 18.98], [5.72, 3.9, 18.98], [3.6, 2.46, 18.98], [5.81, 5.69, 19.95], [1.91, 3.02, 19.95], [5.1, 2.54, 20.42], [2.76, 5.74, 22.66], [1.23, 2.58, 23.24], [6.42, 6.2, 23.21], [4.58, 3.2, 24.25], [1.3, 5.7, 24.15], [1.22, 0.77, 24.13], [1.23, 3.95, 25.2], [2.88, 0.14, 25.14], [6.6, 0.65, 25.61], [6.63, 10.3, 7.26], [6.21, 7.12, 7.63], [2.92, 9.53, 7.62], [2.47, 6.38, 9.0], [1.33, 10.31, 8.63], [6.06, 8.87, 8.63], [1.6, 12.1, 9.56], [4.29, 9.27, 9.55], [0.64, 9.07, 10.16], [5.42, 12.07, 12.39], [3.64, 8.86, 12.86], [2.23, 12.56, 12.86], [7.15, 9.54, 13.83], [3.92, 11.99, 13.83], [3.55, 7.08, 13.83], [3.84, 10.21, 14.8], [5.24, 6.51, 14.8], [2.05, 7.0, 15.27], [6.71, 10.18, 17.54], [6.0, 7.03, 18.0], [3.08, 9.69, 18.0], [2.49, 6.36, 18.98], [1.38, 10.26, 18.98], [6.09, 8.82, 18.98], [1.47, 12.04, 19.95], [4.4, 9.38, 19.95], [0.76, 8.89, 20.42], [5.47, 12.17, 22.65], [3.65, 8.94, 23.07], [2.21, 12.52, 23.06], [7.11, 9.67, 24.1], [3.92, 12.02, 24.02], [3.45, 7.15, 24.0], [3.83, 10.25, 25.06], [5.02, 6.55, 25.11], [1.96, 7.18, 25.43], [2.29, 16.66, 7.26], [1.87, 13.47, 7.63], [5.41, 15.89, 7.62], [4.96, 12.74, 9.0], [3.83, 16.67, 8.63], [1.72, 15.23, 8.63], [4.09, 18.46, 9.56], [6.78, 15.63, 9.55], [3.13, 15.42, 10.16], [1.09, 18.43, 12.39], [6.13, 15.22, 12.86], [4.72, 18.92, 12.86], [2.81, 15.9, 13.83], [6.42, 18.35, 13.83], [6.04, 13.44, 13.83], [6.33, 16.57, 14.8], [0.91, 12.87, 14.8], [4.54, 13.36, 15.27], [2.38, 16.54, 17.54], [1.67, 13.39, 18.0], [5.57, 16.05, 18.0], [4.98, 12.72, 18.98], [3.87, 16.62, 18.98], [1.76, 15.17, 18.98], [3.96, 18.4, 19.95], [6.89, 15.74, 19.95], [3.25, 15.25, 20.42], [1.23, 18.52, 22.67], [6.25, 15.26, 23.2], [4.9, 18.95, 23.21], [2.93, 15.89, 24.09], [6.6, 18.38, 24.14], [6.13, 13.46, 24.14], [6.59, 16.62, 25.14], [1.04, 12.92, 25.08], [4.54, 13.34, 25.47], [5.47, 12.15, 53.22], [3.29, 12.14, 51.81], [6.7, 14.01, 51.89], [4.47, 14.04, 50.39], [0.98, 12.13, 50.16], [2.18, 14.02, 48.74], [5.58, 12.11, 48.79], [6.78, 13.99, 46.86], [3.3, 12.09, 46.86], [4.5, 14.0, 45.03], [1.02, 12.09, 45.03], [5.57, 12.09, 43.5], [2.22, 14.0, 43.5], [3.3, 12.09, 41.97], [6.78, 14.0, 41.97], [1.02, 12.09, 40.14], [4.5, 13.99, 40.14], [5.57, 12.09, 38.32], [2.22, 14.0, 38.32], [6.78, 14.0, 36.79], [3.3, 12.09, 36.79], [4.5, 14.0, 35.26], [1.02, 12.09, 35.26], [2.22, 13.99, 33.43], [5.57, 12.09, 33.43], [6.83, 13.99, 31.39], [3.37, 12.08, 31.45], [1.2, 15.97, 29.93], [4.56, 13.98, 29.99], [5.53, 15.9, 28.37], [2.29, 14.01, 28.31], [6.82, 14.03, 27.33], [5.34, 8.34, 53.22], [3.16, 8.33, 51.81], [6.57, 10.19, 51.89], [4.34, 10.22, 50.39], [0.85, 8.32, 50.16], [2.05, 10.2, 48.74], [5.45, 8.3, 48.79], [6.65, 10.18, 46.86], [3.17, 8.27, 46.86], [4.37, 10.18, 45.03], [0.89, 8.27, 45.03], [5.44, 8.27, 43.5], [2.09, 10.18, 43.5], [3.17, 8.27, 41.97], [6.65, 10.18, 41.97], [0.89, 8.27, 40.14], [4.37, 10.18, 40.14], [5.44, 8.27, 38.32], [2.1, 10.18, 38.32], [6.65, 10.18, 36.79], [3.17, 8.27, 36.79], [4.37, 10.18, 35.26], [0.89, 8.27, 35.26], [2.09, 10.18, 33.43], [5.44, 8.27, 33.43], [6.74, 10.15, 31.46], [3.3, 8.27, 31.5], [1.09, 11.97, 29.93], [4.42, 10.09, 30.03], [5.72, 11.97, 28.38], [2.17, 10.13, 28.4], [6.87, 9.96, 26.72], [5.21, 4.52, 53.22], [3.03, 4.51, 51.81], [6.44, 6.38, 51.89], [4.21, 6.41, 50.39], [0.72, 4.5, 50.16], [1.92, 6.39, 48.74], [5.32, 4.48, 48.79], [6.52, 6.36, 46.86], [3.04, 4.46, 46.86], [4.24, 6.36, 45.03], [0.76, 4.46, 45.03], [5.31, 4.46, 43.5], [1.96, 6.37, 43.5], [3.04, 4.46, 41.97], [6.52, 6.37, 41.97], [0.76, 4.46, 40.14], [4.24, 6.36, 40.14], [5.32, 4.46, 38.32], [1.97, 6.36, 38.32], [6.52, 6.37, 36.79], [3.04, 4.46, 36.79], [4.24, 6.37, 35.26], [0.76, 4.46, 35.26], [1.96, 6.36, 33.43], [5.31, 4.46, 33.43], [6.62, 6.36, 31.48], [3.11, 4.42, 31.61], [1.0, 8.28, 29.87], [4.4, 6.22, 30.15], [5.61, 8.24, 28.31], [2.13, 6.27, 28.57], [6.76, 6.16, 27.38], [5.08, 0.71, 53.22], [2.9, 0.7, 51.81], [6.31, 2.56, 51.89], [4.08, 2.59, 50.39], [0.59, 0.69, 50.16], [1.79, 2.57, 48.74], [5.19, 0.67, 48.79], [6.39, 2.55, 46.86], [2.91, 0.64, 46.86], [4.11, 2.55, 45.03], [0.63, 0.64, 45.03], [5.18, 0.64, 43.5], [1.83, 2.55, 43.5], [2.91, 0.64, 41.97], [6.39, 2.55, 41.97], [0.63, 0.64, 40.14], [4.11, 2.55, 40.14], [5.19, 0.64, 38.32], [1.84, 2.55, 38.32], [6.39, 2.55, 36.79], [2.91, 0.64, 36.79], [4.11, 2.55, 35.26], [0.63, 0.64, 35.26], [1.84, 2.55, 33.43], [5.19, 0.64, 33.43], [6.39, 2.55, 31.53], [2.82, 0.62, 31.57], [0.91, 4.34, 30.0], [4.06, 2.42, 30.19], [5.42, 4.39, 28.5], [1.9, 2.52, 28.48], [4.22, 2.83, 26.78], [5.6, 15.97, 53.22], [3.42, 15.96, 51.81], [6.83, 17.82, 51.89], [4.6, 17.85, 50.39], [1.11, 15.95, 50.16], [2.31, 17.83, 48.74], [5.71, 15.93, 48.79], [6.91, 17.81, 46.86], [3.43, 15.9, 46.86], [4.63, 17.81, 45.03], [1.15, 15.9, 45.03], [5.7, 15.9, 43.5], [2.35, 17.81, 43.5], [3.43, 15.9, 41.97], [6.9, 17.81, 41.97], [1.15, 15.9, 40.14], [4.63, 17.81, 40.14], [5.7, 15.9, 38.32], [2.35, 17.81, 38.32], [6.9, 17.81, 36.79], [3.43, 15.9, 36.79], [4.63, 17.81, 35.26], [1.15, 15.9, 35.26], [2.35, 17.81, 33.43], [5.7, 15.9, 33.43], [6.84, 17.83, 31.44], [3.4, 15.89, 31.48], [0.46, 0.71, 29.9], [4.52, 17.85, 30.0], [5.05, 0.7, 28.53], [2.27, 17.82, 28.39], [3.17, 16.0, 26.68]], "relaxed_positions_A": [[4.14, 3.94, 7.26], [3.72, 0.76, 7.63], [0.42, 3.17, 7.62], [6.81, 0.02, 9.0], [5.67, 3.95, 8.63], [3.57, 2.52, 8.63], [5.94, 5.74, 9.56], [1.8, 2.91, 9.55], [4.98, 2.71, 10.16], [2.93, 5.71, 12.39], [1.15, 2.51, 12.86], [6.57, 6.2, 12.86], [4.66, 3.18, 13.83], [1.43, 5.64, 13.83], [1.06, 0.72, 13.83], [1.34, 3.85, 14.8], [2.75, 0.15, 14.8], [6.39, 0.64, 15.27], [4.22, 3.82, 17.54], [3.51, 0.67, 18.0], [0.58, 3.33, 18.0], [0.0, 0.0, 18.98], [5.72, 3.9, 18.98], [3.6, 2.46, 18.98], [5.81, 5.69, 19.95], [1.91, 3.02, 19.95], [5.1, 2.54, 20.42], [2.77, 5.74, 22.67], [1.25, 2.59, 23.26], [6.42, 6.23, 23.18], [4.56, 3.21, 24.28], [1.3, 5.72, 24.13], [1.22, 0.78, 24.16], [1.2, 3.98, 25.21], [2.86, 0.14, 25.18], [6.57, 0.7, 25.59], [6.63, 10.3, 7.26], [6.21, 7.12, 7.63], [2.92, 9.53, 7.62], [2.47, 6.38, 9.0], [1.33, 10.31, 8.63], [6.06, 8.87, 8.63], [1.6, 12.1, 9.56], [4.29, 9.27, 9.55], [0.64, 9.07, 10.16], [5.42, 12.07, 12.39], [3.64, 8.86, 12.86], [2.23, 12.56, 12.86], [7.15, 9.54, 13.83], [3.92, 11.99, 13.83], [3.55, 7.08, 13.83], [3.84, 10.21, 14.8], [5.24, 6.51, 14.8], [2.05, 7.0, 15.27], [6.71, 10.18, 17.54], [6.0, 7.03, 18.0], [3.08, 9.69, 18.0], [2.49, 6.36, 18.98], [1.38, 10.26, 18.98], [6.09, 8.82, 18.98], [1.47, 12.04, 19.95], [4.4, 9.38, 19.95], [0.76, 8.89, 20.42], [5.46, 12.17, 22.66], [3.63, 8.96, 23.06], [2.19, 12.55, 23.06], [7.08, 9.69, 24.16], [3.91, 12.05, 24.01], [3.43, 7.18, 24.0], [3.8, 10.28, 25.04], [5.02, 6.58, 25.08], [1.95, 7.2, 25.41], [2.29, 16.66, 7.26], [1.87, 13.47, 7.63], [5.41, 15.89, 7.62], [4.96, 12.74, 9.0], [3.83, 16.67, 8.63], [1.72, 15.23, 8.63], [4.09, 18.46, 9.56], [6.78, 15.63, 9.55], [3.13, 15.42, 10.16], [1.09, 18.43, 12.39], [6.13, 15.22, 12.86], [4.72, 18.92, 12.86], [2.81, 15.9, 13.83], [6.42, 18.35, 13.83], [6.04, 13.44, 13.83], [6.33, 16.57, 14.8], [0.91, 12.87, 14.8], [4.54, 13.36, 15.27], [2.38, 16.54, 17.54], [1.67, 13.39, 18.0], [5.57, 16.05, 18.0], [4.98, 12.72, 18.98], [3.87, 16.62, 18.98], [1.76, 15.17, 18.98], [3.96, 18.4, 19.95], [6.89, 15.74, 19.95], [3.25, 15.25, 20.42], [1.23, 18.52, 22.7], [6.24, 15.3, 23.2], [4.88, 18.94, 23.22], [2.93, 15.93, 24.15], [6.59, 18.4, 24.16], [6.11, 13.5, 24.13], [6.56, 16.64, 25.16], [1.02, 12.97, 25.08], [4.53, 13.37, 25.44], [5.48, 12.14, 53.13], [3.3, 12.13, 51.72], [6.7, 14.0, 51.81], [4.47, 14.03, 50.31], [0.98, 12.12, 50.07], [2.18, 14.0, 48.66], [5.58, 12.1, 48.71], [6.78, 13.98, 46.77], [3.3, 12.08, 46.77], [4.51, 13.98, 44.95], [1.03, 12.08, 44.95], [5.58, 12.08, 43.42], [2.23, 13.98, 43.42], [3.3, 12.08, 41.89], [6.78, 13.98, 41.89], [1.03, 12.08, 40.06], [4.51, 13.98, 40.06], [5.58, 12.08, 38.23], [2.23, 13.98, 38.23], [6.78, 13.98, 36.7], [3.3, 12.08, 36.7], [4.5, 13.98, 35.17], [1.03, 12.08, 35.17], [2.23, 13.98, 33.35], [5.58, 12.08, 33.35], [6.83, 13.94, 31.38], [3.38, 12.07, 31.44], [1.21, 15.92, 29.91], [4.58, 13.99, 29.97], [5.53, 15.87, 28.36], [2.27, 14.0, 28.32], [6.8, 14.0, 27.26], [5.35, 8.33, 53.13], [3.17, 8.32, 51.72], [6.57, 10.18, 51.81], [4.34, 10.21, 50.31], [0.85, 8.31, 50.07], [2.05, 10.19, 48.66], [5.45, 8.28, 48.71], [6.65, 10.17, 46.77], [3.17, 8.26, 46.77], [4.38, 10.17, 44.95], [0.9, 8.26, 44.95], [5.45, 8.26, 43.42], [2.1, 10.17, 43.42], [3.17, 8.26, 41.89], [6.65, 10.17, 41.89], [0.9, 8.26, 40.06], [4.38, 10.17, 40.06], [5.45, 8.26, 38.23], [2.1, 10.17, 38.23], [6.65, 10.17, 36.7], [3.17, 8.26, 36.7], [4.38, 10.17, 35.17], [0.9, 8.26, 35.17], [2.1, 10.17, 33.35], [5.45, 8.26, 33.35], [6.74, 10.13, 31.47], [3.3, 8.25, 31.52], [1.09, 11.96, 29.87], [4.46, 10.1, 30.08], [5.7, 11.94, 28.35], [2.19, 10.1, 28.41], [6.9, 9.94, 26.72], [5.22, 4.51, 53.13], [3.04, 4.5, 51.72], [6.44, 6.37, 51.81], [4.21, 6.4, 50.31], [0.72, 4.49, 50.07], [1.93, 6.37, 48.66], [5.32, 4.47, 48.71], [6.52, 6.35, 46.77], [3.04, 4.44, 46.77], [4.25, 6.35, 44.95], [0.77, 4.45, 44.95], [5.32, 4.45, 43.42], [1.97, 6.35, 43.42], [3.04, 4.45, 41.89], [6.52, 6.35, 41.89], [0.77, 4.44, 40.06], [4.25, 6.35, 40.06], [5.32, 4.45, 38.23], [1.97, 6.35, 38.23], [6.52, 6.35, 36.7], [3.04, 4.45, 36.7], [4.25, 6.35, 35.17], [0.77, 4.45, 35.17], [1.97, 6.35, 33.35], [5.32, 4.44, 33.35], [6.61, 6.34, 31.5], [3.11, 4.4, 31.62], [0.99, 8.24, 29.84], [4.4, 6.25, 30.13], [5.61, 8.2, 28.35], [2.13, 6.24, 28.57], [6.76, 6.13, 27.33], [5.09, 0.7, 53.13], [2.91, 0.69, 51.72], [6.31, 2.55, 51.81], [4.08, 2.58, 50.31], [0.6, 0.68, 50.07], [1.8, 2.56, 48.66], [5.19, 0.65, 48.71], [6.39, 2.54, 46.77], [2.92, 0.63, 46.77], [4.12, 2.54, 44.95], [0.64, 0.63, 44.95], [5.19, 0.63, 43.42], [1.84, 2.54, 43.42], [2.91, 0.63, 41.89], [6.39, 2.54, 41.89], [0.64, 0.63, 40.06], [4.12, 2.54, 40.06], [5.19, 0.63, 38.23], [1.84, 2.54, 38.23], [6.39, 2.54, 36.7], [2.91, 0.63, 36.7], [4.12, 2.54, 35.17], [0.64, 0.63, 35.17], [1.84, 2.54, 33.35], [5.19, 0.63, 33.35], [6.4, 2.5, 31.55], [2.83, 0.58, 31.56], [0.89, 4.34, 30.03], [4.06, 2.43, 30.15], [5.41, 4.39, 28.53], [1.9, 2.53, 28.5], [4.19, 2.89, 26.76], [5.61, 15.96, 53.13], [3.43, 15.95, 51.72], [6.83, 17.81, 51.81], [4.6, 17.84, 50.31], [1.11, 15.94, 50.07], [2.31, 17.82, 48.66], [5.71, 15.91, 48.71], [6.91, 17.8, 46.77], [3.43, 15.89, 46.77], [4.64, 17.8, 44.95], [1.16, 15.89, 44.95], [5.71, 15.89, 43.42], [2.36, 17.8, 43.42], [3.43, 15.89, 41.89], [6.91, 17.8, 41.89], [1.16, 15.89, 40.06], [4.63, 17.8, 40.06], [5.71, 15.89, 38.23], [2.36, 17.8, 38.23], [6.91, 17.8, 36.7], [3.43, 15.89, 36.7], [4.63, 17.8, 35.17], [1.16, 15.89, 35.17], [2.36, 17.8, 33.35], [5.71, 15.89, 33.35], [6.84, 17.76, 31.45], [3.41, 15.85, 31.49], [0.5, 0.67, 29.9], [4.55, 17.82, 30.01], [5.03, 0.69, 28.53], [2.24, 17.8, 28.42], [3.19, 16.0, 26.7]], "largest_force_eV_per_A": 0.014}, "notes_on_the_results": {"warnings": ["Ba₂NF's bare levels, and so the dipole, are those of its partly filled plane, and may be far from a real surface's. So may the line-up, where the crystals hardly bond.", "The joined cell has rearranged, moving an atom of F in Ba₂NF by 3.6 Å, and another search could end elsewhere.", "Alone, the slab of Ba₂NF has rearranged, moving an atom of F by 3.9 Å, much as in the joined cell. Its bare levels are that slab's, and the work is measured against it."]}, "run_times": ["structure search with the learned potential PET-MAD and D3 (268 atoms): 347 s on 16 vCPUs (Intel Xeon).", "r²SCAN+rVV10 potentials and edges of a bulk crystal in our DFT code, 2 runs (4 to 18 atoms): 5 to 7 s each on 16 vCPUs (AMD EPYC).", "HSE06 band edges of a bulk crystal in our DFT code, 2 runs (4 to 18 atoms): 5 to 23 s each on 16 vCPUs (AMD EPYC, Intel Xeon).", "r²SCAN+rVV10 relaxation of a slab in our DFT code (268 atoms): 2,005 s on 60 vCPUs (Intel Xeon).", "r²SCAN+rVV10 single point of a slab in our DFT code (268 atoms): 713 s on 60 vCPUs (Intel Xeon).", "r²SCAN+rVV10 relaxation of a slab in our DFT code, 2 runs (108 to 160 atoms): 212 to 627 s each on 16 vCPUs (AMD EPYC).", "r²SCAN+rVV10 single point of a slab in our DFT code, 2 runs (108 to 160 atoms): 146 to 368 s each on 16 vCPUs (Intel Xeon)."]}